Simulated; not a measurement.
{"film": "amorphous In₂O₃ (in cells of 150 atoms)", "defect": "an oxygen vacancy", "series": "Oxygen vacancies in amorphous In₂O₃ (in cells of 150 atoms), from site to site", "method": "Plane-wave PAW DFT in our DFT code, at the one k-point (¼, ¼, ¼) and at the film's own fixed lattice. r²SCAN found the structures, with the middle of a smooth cutoff at 330 eV in the searches and then at 540 eV. HSE06, DD-PBE0 and HISS are single points at those structures, at 510 eV. DD-PBE0 has 1/ε∞ = 0.238 of exact exchange, by the film's calculated ε∞, and HISS is a double range-separated hybrid. An even number of electrons was relaxed without spin, and then tested for a lower magnetic state in r²SCAN, but in the hybrids only at saddles with a narrow gap. \"HSE06, relaxed\" is no single point, but has each structure converged again in HSE06. At each charge DFT relaxed starting structures about the site, and for a full shell that stayed there a learned potential proposed more. The lowest form at the site was taken, which needn't be the lowest in the cell. Where hops were searched, it then settled, step by step, into any lower minimum that it reaches with its electrons kept, either over less than 0.2 eV or, if that minimum is no hop away, by a way no higher than its lowest hop. Values are for the settled form unless they say otherwise. A vacancy lies at that O site of the perfect film which is left over when all O are matched to those by the least movement, so it can move while trapped electrons stay on some of the same metals. An ionised one often settles at another site, and its main level then includes that move. Annealing, which wasn't done, would let an ionised one find lower sites and the glass close up further about it, and so raise its levels. Where no other start held two electrons, some moved metals or an O by 1 to 3 Å to make room for them, and how fast such a form arises is unknown. A hop moves an O or H by over 1.5 Å to another site, or changes what an H is bonded to. It keeps any trapped electrons at every minimum and saddle on its way, and in r²SCAN has a barrier back of at least 0.15 eV. Its barrier is r²SCAN's highest saddle over the start, with no zero-point energy or correction for images. Where it has several, those within 0.1 eV of that one were tested too, and some lower ones, as where its prefactor is large. Its rate adds the waiting time over any of them that lengthens the wait by a quarter or more in some method. An untested one may still be the slowest. A rate is along that one way, and counts no time in any minimum but the start. A hop's end may fall further. A single hop may be undone, so these aren't the activation energies of diffusion. Climbing-image nudged elastic bands (NEBs) ran towards the likeliest neighbouring minima. A saddle was sought at each hump, and any that converged was relaxed down both sides, until saddles, or NEBs with no hump, joined the two ends, or a few rounds had run. The lowest hops found are given, with each sort of end in turn. Rates are from harmonic transition-state theory with quantum modes and no thermal expansion, times Skodje and Truhlar's tunnelling factor for a parabolic barrier. A prefactor is one saddle's rate divided by exp(−barrier/kT), so it includes the zero-point energy, which the barrier leaves out. Every method's rate has r²SCAN's prefactor, in which any other mode within 15 cm⁻¹ of zero counts as 15. The modes are the whole cell's, at the lower cutoff. Structures and charges are r²SCAN's. A metal counts as bonded to O and to H within 2.65 and 2.45 Å for In. A bond to O is broken or made if it passes that by 0.15 Å on both sides. Coordinates are in Å from the O, the vacant site, the H or the middle of two H.", "film's_making": "The film is modelled by 6 cubic and periodic cells of 150 atoms, with no surface and no hydrogen of their own. They're fully oxidised (In at +3), so no cation dopes them, and they have no carriers. A learned potential cooled each from a melt, at 30 K/ps from 1,900 to 700 K, at no pressure. 6 more of this film's cells were dropped for beginning to crystallise. r²SCAN relaxed the cells to zero pressure, though a cube keeps a shear stress, mostly of 1 to 2 GPa, and aged them: it put a vacancy (neutral, and +2) or a proton at each O, or a hydride beside each metal atom, relaxed, undid that and relaxed again, and kept forms that were over 0.04 eV lower with no O–O or metal–metal bond. A wider search can still find lower ones. A sputtered or ALD film isn't made so, and its structure may differ.", "known_errors": "A random sample of defects was repeated, across some tens of amorphous oxides of In or Sn with various other cations. At the same structures, 55 r²SCAN barriers differed in VASP by 0.04 eV (root mean square; 5% of their mean). Against the RPA at the same structures, 227 barriers differed by 14% of their mean in r²SCAN, 8% in HSE06, 7% in DD-PBE0 and 18% in HISS (root mean squares). On average r²SCAN's were 7% lower, and HISS's 7% higher. The following tests are of the same methods in amorphous In–Ga–Zn oxides, and not in this film. At 34 sites r²SCAN's search was repeated with twice the effort and another seed. Of their 50 lowest barriers, 37 stayed within 0.05 eV. The rest moved by a median of 24%, and three several-fold, mostly as the defect began in another form. At the full cutoff and with opposite finite differences, 12 hops' r²SCAN prefactors moved by 0.08 of a decade (root mean square; 20%), but the harmonic approximation itself wasn't tested. Converged again in cells eight times as large, in r²SCAN at the lower cutoff, 61 barriers moved by 0.10 eV (root mean square; 12% of their mean), and most where the defect rearranges the film widely. Nine more had saddles whose filled level lay over r²SCAN's conduction edge or within 0.3 eV of it, and at least four of those ionised. Even with their electrons kept at the defect, the nine fell by 25% on average (17% in HSE06 at those structures), and two by over 75%. ", "lab_check": "Nothing that this method gives for defects in this film has been checked against measurements. Against six measured amorphous oxides with Sn or Mg, HSE06's gaps were on average 31% too narrow, and HISS's and DD-PBE0's 12 and 15% off (root mean squares). What follows is of the same method in oxides of In, Ga and Zn alone. We found no measured barrier or rate that is known to be this defect's, so these values are unchecked. Models of films' anneals and transistors' drift that were built on like calculations have missed their tests against measurements.", "cell": {"atoms": "In60 O90", "side_Å": 12.58, "film's_density_g/cm³": 7.01}, "site": "cell 4, site 148 (In4), an O that was chosen at random, apart from its cell's others", "charges": [{"charge": "+2", "start": {"vacant_O_site_in_the_perfect_film": {"its_metals_(and_how_many_O_each_has)": "In at 2.06 Å (6 O), In at 2.13 Å (6 O), In at 2.17 Å (6 O), In at 2.18 Å (6 O)", "Bader_charge_e": -1.28, "electron's_potential_energy_over_the_mean_at_O_eV": 0.17}}, "search": "11 relaxations at neighbouring places, 15 NEBs and 14 saddles", "hops": [{"hop": "the vacancy moves", "saddles_on_the_way": 2, "film's_change": {"furthest_move": "O by 1.95 Å", "move_over_0.5_Å": "3 O and 1 In", "bonds_broken": "3 In–O", "bonds_made": "4 In–O"}, "saddle": {"its_unstable_mode_moves_most": "O", "moving_O's_metals": "In at 2.08 Å (5 O), In at 2.09 Å (6 O), In at 2.57 Å (6 O)", "atoms_within_3.5_Å_of_the_moving_O_xyz": "O 0.00 0.00 0.00; In -0.23 0.92 1.85; In 0.63 -0.81 -1.82; In 0.77 2.31 -0.84; In -0.78 -2.15 1.35; O 2.20 -1.71 0.40; O 0.37 -0.99 2.66; O -0.75 2.72 0.57; O 0.09 1.29 -2.61; O -1.43 -1.24 -2.25; O -2.35 1.09 2.15; O -3.19 0.71 -0.95; In 3.44 -0.24 -0.35", "imaginary_wavenumber_cm⁻¹": 177}, "end": {"metals_about_the_emptied_site": "In4"}, "end_over_the_start_eV": {"r²SCAN": -0.05, "HSE06": -0.19, "DD-PBE0": -0.17, "HISS": -0.38, "HSE06, relaxed": -0.19}, "barrier_eV": {"r²SCAN": 0.35, "HSE06": 0.34, "DD-PBE0": 0.34, "HISS": 0.33, "HSE06, relaxed": 0.32}, "barrier's_range_across_methods": {"eV": 0.02, "percent_of_their_mean": 6}, "zero-point_change_eV": -0.01, "rates": {"100 °C": {"prefactor_THz": 5.3, "log10_of_the_rate_per_second": {"r²SCAN": 8.1, "HSE06": 8.1, "DD-PBE0": 8.2, "HISS": 8.3, "HSE06, relaxed": 8.4}, "range_in_decades": 0.3}, "250 °C": {"prefactor_THz": 5.3, "log10_of_the_rate_per_second": {"r²SCAN": 9.4, "HSE06": 9.5, "DD-PBE0": 9.5, "HISS": 9.6, "HSE06, relaxed": 9.6}, "range_in_decades": 0.2}, "400 °C": {"prefactor_THz": 5.3, "log10_of_the_rate_per_second": {"r²SCAN": 10.1, "HSE06": 10.2, "DD-PBE0": 10.2, "HISS": 10.3, "HSE06, relaxed": 10.3}, "range_in_decades": 0.2}}}, {"hop": "the vacancy moves", "saddles_on_the_way": 1, "film's_change": {"furthest_move": "O by 2.05 Å", "move_over_0.5_Å": "2 O", "bonds_broken": "3 In–O", "bonds_made": "3 In–O"}, "saddle": {"its_unstable_mode_moves_most": "O", "moving_O's_metals": "In at 2.09 Å (6 O), In at 2.19 Å (6 O), In at 2.30 Å (6 O)", "atoms_within_3.5_Å_of_the_moving_O_xyz": "O 0.00 0.00 0.00; In 1.98 -0.12 -0.67; In -0.99 -0.46 -1.90; In -1.66 0.98 1.25; O -2.51 -0.50 -0.19; In 0.80 -1.50 2.21; O -1.22 -0.79 2.42; O 2.60 0.97 1.03; O 1.26 -0.35 -2.70; In -0.51 2.71 -1.19; O 1.54 2.22 -1.41; O 2.24 -2.34 -0.65; In -2.52 -2.03 1.18; O -0.63 -2.59 -2.20; O -1.38 1.56 -2.77; O -2.17 2.73 0.06; In 0.44 -3.41 -0.56", "imaginary_wavenumber_cm⁻¹": 122}, "end": {"metals_about_the_emptied_site": "In4"}, "end_over_the_start_eV": {"r²SCAN": 0.23, "HSE06": 0.11, "DD-PBE0": 0.13, "HISS": -0.05, "HSE06, relaxed": 0.12}, "barrier_eV": {"r²SCAN": 0.72, "HSE06": 0.68, "DD-PBE0": 0.69, "HISS": 0.65, "HSE06, relaxed": 0.69}, "barrier's_range_across_methods": {"eV": 0.07, "percent_of_their_mean": 10}, "zero-point_change_eV": 0.01, "rates": {"100 °C": {"prefactor_THz": 3.1, "log10_of_the_rate_per_second": {"r²SCAN": 2.8, "HSE06": 3.3, "DD-PBE0": 3.2, "HISS": 3.7, "HSE06, relaxed": 3.2}, "range_in_decades": 0.9}, "250 °C": {"prefactor_THz": 3.3, "log10_of_the_rate_per_second": {"r²SCAN": 5.6, "HSE06": 5.9, "DD-PBE0": 5.9, "HISS": 6.2, "HSE06, relaxed": 5.9}, "range_in_decades": 0.6}, "400 °C": {"prefactor_THz": 3.4, "log10_of_the_rate_per_second": {"r²SCAN": 7.2, "HSE06": 7.4, "DD-PBE0": 7.4, "HISS": 7.7, "HSE06, relaxed": 7.4}, "range_in_decades": 0.5}}}, {"hop": "the vacancy moves", "saddles_on_the_way": 1, "film's_change": {"furthest_move": "O by 3.10 Å", "move_over_0.5_Å": "13 O and 2 In", "bonds_broken": "11 In–O", "bonds_made": "10 In–O"}, "saddle": {"its_unstable_mode_moves_most": "O", "moving_O's_metals": "In at 2.04 Å (5 O), In at 2.12 Å (6 O), In at 2.48 Å (6 O)", "atoms_within_3.5_Å_of_the_moving_O_xyz": "O 0.00 0.00 0.00; In -1.87 -0.51 0.63; In -0.56 1.18 -1.67; In 2.09 1.34 -0.10; O 1.55 0.69 -2.15; O 2.66 -0.67 0.33; O -2.30 1.51 -0.33; O 0.43 2.78 -0.29; In 1.92 -1.79 -1.26; O 0.27 -2.85 -0.50; O -1.31 -2.25 1.82; O -2.43 -1.95 -0.84; In -1.08 2.94 1.10; In -1.05 -2.10 -2.51", "imaginary_wavenumber_cm⁻¹": 60}, "end": {"metals_about_the_emptied_site": "In4"}, "end_over_the_start_eV": {"r²SCAN": -0.12, "HSE06": -0.27, "DD-PBE0": -0.25, "HISS": -0.51, "HSE06, relaxed": -0.32}, "barrier_eV": {"r²SCAN": 0.87, "HSE06": 0.88, "DD-PBE0": 0.87, "HISS": 0.89, "HSE06, relaxed": 0.86}, "barrier's_range_across_methods": {"eV": 0.03, "percent_of_their_mean": 3}, "zero-point_change_eV": -0.02, "rates": {"100 °C": {"prefactor_THz": 210.0, "log10_of_the_rate_per_second": {"r²SCAN": 2.5, "HSE06": 2.5, "DD-PBE0": 2.5, "HISS": 2.3, "HSE06, relaxed": 2.7}, "range_in_decades": 0.4}, "250 °C": {"prefactor_THz": 220.0, "log10_of_the_rate_per_second": {"r²SCAN": 5.9, "HSE06": 5.9, "DD-PBE0": 5.9, "HISS": 5.8, "HSE06, relaxed": 6.1}, "range_in_decades": 0.3}, "400 °C": {"prefactor_THz": 220.0, "log10_of_the_rate_per_second": {"r²SCAN": 7.8, "HSE06": 7.8, "DD-PBE0": 7.8, "HISS": 7.7, "HSE06, relaxed": 7.9}, "range_in_decades": 0.2}}}]}], "note_on_the_runs": "A run of rough relaxations has up to four, with the time of all and the steps of the longest.", "run_times": ["rough r²SCAN relaxations of a search, in our DFT code, 3 runs (149 atoms): 321 to 671 s each on 4 vCPUs (AMD EPYC, Intel Xeon).", "rough r²SCAN bands, with their saddles and descents, in our DFT code, 15 runs (149 atoms): 181 to 2,833 s each on 4 vCPUs (AMD EPYC, Intel Xeon).", "r²SCAN saddle search and single point, in our DFT code, 3 runs (149 atoms): 424 to 810 s each on 8 vCPUs (Intel Xeon).", "single points in HSE06, DD-PBE0, HISS, with the search for lower states, in our DFT code, 6 runs (149 atoms): 576 to 1,300 s each on 16 vCPUs (AMD EPYC, Intel Xeon).", "HSE06 saddle search and single point, in our DFT code, 3 runs (149 atoms): 596 to 825 s each on 16 vCPUs (AMD EPYC, Intel Xeon).", "r²SCAN relaxation and single point, in our DFT code, 3 runs (149 atoms): 280 to 325 s each on 8 vCPUs (Intel Xeon).", "HSE06 relaxation and single point, in our DFT code, 3 runs (149 atoms): 404 to 862 s each on 16 vCPUs (AMD EPYC, Intel Xeon).", "the whole cell's rough r²SCAN force constants, by finite differences, in our DFT code, 4 runs (149 atoms): 130 to 149 s each on one H100."]}